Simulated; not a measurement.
{"material": "P6₃mc BeO(10-10) on Pnma GdAlO₃(110)", "family": "junctions of semiconductors and insulators", "design": {"substrate": "GdAlO3", "film": "BeO", "fit": 1}, "method": "One abrupt interface between two stoichiometric slabs in vacuum, at 0 K, with the film strained to the substrate. Indices are on the axes of each space group's standard setting. Each crystal was relaxed beforehand in r²SCAN+rVV10 in VASP. The learned potential PET-MAD ranked its faces and endings, and with D3 chose the arrangement, and but for magnetic metals and some other magnets set the film's thinning and inner displacements and each slab's far face, which DFT holds as they are. r²SCAN+rVV10 in our DFT code (PAW, 480 eV, dipole correction) relaxed up to 6 Å on each side of the interface, and the same atoms of each slab alone, for up to three pairs of endings. The values are those of the pair with the highest work of separation less the cost of its two cuts, which is the potential's less what the bare slabs gain in DFT. Band edges are those of the unstrained bulk crystals in HSE06, plus any spin–orbit shift from r²SCAN in VASP, lined up by the atoms' potentials in each slab's middle, and followed to the interface along any field there.", "check_against_measurements": {"summary": "The valence offsets were compared with published measurements on 103 pairs, whatever face was measured, and the conduction offsets on 40, many of them derived from measured gaps. They were 0.91 and 0.93 eV off (root mean square). Half of the valence offsets were within 0.38 eV, but 19 missed by over 1 eV, and the worst by 3.9 eV. Sorted afterwards, those with a face that is said to be made neutral by a partly filled plane, or with a warning of a field, did no better than predicting no change, and those with a gap of over 6 eV were about 1.2 eV off. The work and the dipole are unchecked. About a fifth of the library was added after this comparison: most of its magnets, ordered alloys and semimetals, every crystal of over 24 atoms, and those with Pr, Nd or a noble gas.", "properties": {"valence offset": {"bar": "missed, with a mean error in a change of 0.92 eV, against a bar of 0.35 and 1.76 for predicting no change", "least_change_taken_as_resolved": "0.95 eV"}, "conduction offset": {"bar": "missed, with a mean error in a change of 0.70 eV, against a bar of 0.35 and 1.42 for predicting no change", "least_change_taken_as_resolved": "0.95 eV"}}}, "known_limit": "Where our DFT code holds a lanthanide's 4f shell in the core, it uses pslibrary's PAW files with an added f projector. That projector was set by agreement with VASP, so a repeat in VASP isn't wholly independent.", "warnings": ["The 4f electrons of Gd are held in the core, as for a trivalent atom, by pslibrary's PAW files with an added f projector that was set by agreement with VASP.", "Nothing tests how far the two crystals would react in time, or whether this interface could be grown. Other faces, endings or oxygen contents can give very different values."], "caution": "Some of these results are doubtful; see the notes after them.", "substrate": {"formula": "GdAlO3", "space_group": "Pnma", "lattice_lengths_A": [5.278, 7.403, 5.214], "face": "(110)", "cells_in_the_ending": 1, "outer_planes_before_relaxing": "GdO₂, O at 0.5 Å, Al₂ at 1.2 Å, GdO₂ at 2.1 Å (the cut goes through a plane of Gd₂O₄, and leaves it partly filled, with GdO₂)", "on_the_relaxed_bare_face": "each element's outermost atom lies at a depth of 0.0 Å for O, 0.2 Å for Gd and 1.4 Å for Al", "hse06_gap_eV": 6.84, "r2scan_rvv10_gap_without_spin_orbit_coupling_eV": 5.81, "spin_orbit_coupling_included": true, "bare_ionisation_energy_eV": 7.42, "bare_electron_affinity_eV": 0.58}, "film": {"formula": "BeO", "space_group": "P6_3mc", "lattice_lengths_A": [2.689, 2.689, 4.366], "face": "(10-10)", "cells_in_the_ending": 1, "outer_planes_before_relaxing": "BeO, BeO at 0.8 Å, BeO at 2.3 Å", "on_the_relaxed_bare_face": "each element's outermost atom lies at a depth of 0.0 Å for O and 0.2 Å for Be", "note": "The lattice lengths are the unstrained crystal's, and the bare levels the strained film's.", "hse06_gap_eV": 9.59, "r2scan_rvv10_gap_without_spin_orbit_coupling_eV": 8.51, "spin_orbit_coupling_included": false, "bare_ionisation_energy_eV": 8.51, "bare_electron_affinity_eV": -1.08}, "fit": "4 cells of BeO(10-10) on 1 of GdAlO₃(110), with [1-21-3] along [001], in 47.4 Å² and 202 atoms; the film is strained by +3.6% and −2.6% in the plane and +0.1% along its normal", "values": {"valence_offset_eV": 0.56, "conduction_offset_eV": 3.32, "work_of_separation_J_per_m2": 1.92, "shortest_distance_across_A": 1.63, "interface_dipole_eV": 1.66, "alignment": "staggered (type II), with the lower conduction edge in GdAlO₃ and the higher valence edge in BeO"}, "standard_errors": {}, "definitions": {"valence_offset_eV": "The film's valence edge less the substrate's.", "conduction_offset_eV": "The film's conduction edge less the substrate's.", "work_of_separation_J_per_m2": "The energy to part the interface into two relaxed slabs, with the film still strained.", "shortest_distance_across_A": "The shortest distance between an atom of the substrate and one of the film.", "interface_dipole_eV": "How far joining raises the film's levels against the substrate's, from where a common vacuum level puts them."}, "search": ["the learned potential PET-MAD, with D3's dispersion, relaxed 64 placings of 2 pairs of endings, and has a work of separation of 2.02 J/m² for this one", "GdAlO₃ ends, before relaxing and in one cell of its face, in GdO₂, O at 0.5 Å, Al₂ at 1.2 Å, GdO₂ at 2.1 Å (the cut goes through a plane of Gd₂O₄, and leaves it partly filled, with GdO₂)", "BeO ends, before relaxing and in one cell of its face, in BeO, BeO at 0.8 Å, BeO at 2.3 Å", "the potential has no spin, and was given Y in place of Gd"], "other_endings": ["in the same DFT with GdAlO₃ ending in GdO₂, O at 0.4 Å, Al₂ at 1.1 Å, GdO₂ at 2.0 Å (the cut goes through a plane of Gd₂O₅, and leaves it partly filled, with GdO₂), which ranks 0.47 J/m² behind: valence offset +0.36 eV, conduction offset +3.11 eV, dipole +1.32 eV and work of separation 1.42 J/m², with a bare ionisation energy of 7.55 eV for GdAlO₃ and Be–O nearest across (its joined cell's furthest atom, of O, moved 0.59 Å)"], "bonding": "shortest distance across 1.63 Å (Be–O, the film's atom first); contacts within 1.17 times their covalent radii and 0.7 Å of both atoms' shortest: Be–O 6.3 per nm² at 1.63–1.72 Å, O–Gd 6.3 per nm² at 2.22–2.88 Å, Be–Gd 2.1 per nm² at 2.57 Å", "structure": {"cell_A": [[5.214, 0.0, 0.0], [0.0, 9.092, 0.0], [0.0, 0.0, 50.4]], "symbols": "Gd O O O Al Al O Gd O O O O Gd O Al Al O Gd O O O O Gd O Al Al O Gd O O O O Gd O Al Al O Gd O O O O Gd O Al Al O Gd O O O O Gd O Al Al O Gd O O O O Gd O Al Al O Gd O O O O Gd O Al Al O Gd O O O O Gd O Al Al O O O Gd Be O Be O Be O Be O Be O Be O Be O Be O Be O Be O Be O Be O Be O Be O Be O Be O Be O Be O Be O Be O Be O Be O Be O Be O Be O Be O Be O Be O Be O Be O Be O Be O Be O Be O Be O Be O Be O Be O Be O Be O Be O Be O Be O Be O Be O Be O Be O Be O Be O Be O Be O Be O Be O Be O Be O Be O", "substrate_atoms": 90, "positions_from_the_learned_potential_A": [[2.77, 1.61, 7.6], [2.39, 8.6, 7.37], [4.97, 1.58, 7.77], [3.52, 3.74, 7.99], [5.06, 3.15, 8.77], [2.58, 7.73, 8.82], [1.56, 2.24, 9.38], [0.1, 0.33, 9.6], [0.46, 4.66, 9.58], [3.61, 6.56, 9.65], [1.08, 7.41, 9.72], [3.09, 0.09, 9.84], [2.66, 4.48, 9.85], [4.16, 2.47, 10.21], [2.62, 1.64, 10.87], [5.2, 6.16, 10.63], [1.11, 0.73, 11.54], [2.55, 7.78, 11.74], [2.18, 3.19, 11.81], [4.11, 5.03, 11.8], [1.48, 5.79, 11.86], [4.78, 7.62, 11.92], [5.18, 3.04, 12.11], [3.69, 0.99, 12.27], [5.2, 0.09, 12.93], [2.61, 4.66, 12.9], [1.49, 8.29, 13.67], [0.05, 6.28, 13.83], [0.4, 1.66, 13.94], [3.73, 3.53, 13.98], [1.12, 4.24, 14.02], [3.0, 6.11, 14.07], [2.66, 1.48, 14.18], [4.1, 8.56, 14.33], [2.61, 7.66, 15.08], [0.0, 3.11, 15.08], [1.12, 6.76, 15.82], [2.56, 4.75, 15.98], [2.21, 0.12, 16.08], [4.1, 1.99, 16.13], [1.49, 2.7, 16.17], [4.82, 4.57, 16.22], [5.16, 9.04, 16.33], [3.73, 7.03, 16.48], [0.0, 6.13, 17.23], [2.61, 1.58, 17.23], [1.49, 5.23, 17.97], [0.05, 3.21, 18.12], [0.4, 7.68, 18.23], [3.73, 0.46, 18.28], [1.12, 1.17, 18.32], [3.0, 3.04, 18.37], [2.66, 7.51, 18.48], [4.1, 5.5, 18.63], [2.61, 4.6, 19.37], [0.0, 0.05, 19.37], [1.12, 3.7, 20.12], [2.56, 1.68, 20.27], [2.21, 6.15, 20.38], [4.1, 8.02, 20.43], [1.49, 8.73, 20.47], [4.82, 1.51, 20.52], [5.16, 5.98, 20.62], [3.73, 3.96, 20.78], [0.02, 3.08, 21.53], [2.61, 7.61, 21.53], [1.51, 2.17, 22.23], [0.04, 0.13, 22.38], [0.46, 4.66, 22.48], [3.74, 6.48, 22.54], [1.12, 7.23, 22.66], [3.03, 9.07, 22.62], [2.67, 4.48, 22.69], [4.09, 2.46, 22.95], [2.6, 1.51, 23.6], [0.01, 6.09, 23.76], [1.11, 0.62, 24.33], [2.54, 7.74, 24.57], [2.08, 3.04, 24.74], [4.08, 4.87, 24.52], [1.59, 5.67, 24.82], [4.73, 7.54, 24.82], [5.05, 2.86, 24.98], [3.71, 0.83, 25.01], [0.08, 9.01, 25.71], [2.71, 4.53, 25.59], [1.6, 8.36, 26.55], [0.23, 1.47, 26.73], [3.72, 3.65, 26.71], [2.46, 1.44, 26.76], [2.39, 1.28, 42.8], [1.1, 0.53, 43.03], [5.15, 1.37, 42.39], [3.68, 0.51, 42.33], [1.86, 2.49, 40.7], [0.42, 1.65, 40.74], [0.59, 0.23, 39.98], [4.33, 8.46, 39.96], [2.53, 1.36, 38.42], [1.07, 0.51, 38.43], [5.14, 1.36, 37.64], [3.67, 0.51, 37.63], [1.88, 2.49, 36.09], [0.42, 1.64, 36.09], [0.58, 0.22, 35.31], [4.33, 8.46, 35.3], [2.53, 1.36, 33.75], [1.07, 0.51, 33.76], [5.14, 1.36, 32.97], [3.67, 0.51, 32.97], [1.87, 2.51, 31.45], [0.42, 1.64, 31.42], [4.49, 2.5, 30.66], [3.04, 1.64, 30.74], [2.52, 1.33, 29.3], [1.08, 0.49, 29.05], [5.09, 1.35, 28.36], [3.65, 0.55, 28.4], [3.7, 8.1, 42.8], [2.41, 7.35, 43.03], [1.24, 8.19, 42.39], [4.98, 7.33, 42.33], [3.17, 0.21, 40.7], [1.73, 8.47, 40.74], [1.89, 7.05, 39.98], [0.42, 6.19, 39.96], [3.83, 8.18, 38.42], [2.37, 7.33, 38.43], [1.23, 8.18, 37.64], [4.98, 7.33, 37.63], [3.18, 0.22, 36.09], [1.72, 8.46, 36.09], [1.88, 7.04, 35.31], [0.41, 6.19, 35.3], [3.83, 8.18, 33.75], [2.37, 7.33, 33.76], [1.23, 8.18, 32.97], [4.98, 7.33, 32.97], [3.19, 0.2, 31.45], [1.72, 8.46, 31.42], [0.55, 0.2, 30.63], [4.32, 8.46, 30.64], [3.85, 8.16, 29.03], [2.37, 7.32, 29.05], [1.18, 8.08, 28.21], [4.99, 7.36, 28.29], [5.0, 5.82, 42.8], [3.71, 5.07, 43.03], [2.55, 5.91, 42.39], [1.07, 5.05, 42.33], [4.47, 7.03, 40.7], [3.03, 6.19, 40.74], [3.19, 4.77, 39.98], [1.72, 3.92, 39.96], [5.14, 5.9, 38.42], [3.67, 5.05, 38.43], [2.53, 5.9, 37.64], [1.07, 5.05, 37.63], [4.49, 7.04, 36.09], [3.02, 6.19, 36.09], [3.18, 4.77, 35.31], [1.72, 3.92, 35.3], [5.14, 5.9, 33.75], [3.67, 5.05, 33.76], [2.53, 5.9, 32.97], [1.07, 5.05, 32.97], [4.49, 7.04, 31.4], [3.02, 6.19, 31.42], [1.85, 7.05, 30.65], [0.42, 6.19, 30.61], [5.14, 5.93, 28.95], [3.68, 5.05, 29.06], [2.4, 5.82, 28.64], [1.13, 5.05, 28.3], [1.09, 3.55, 42.8], [5.01, 2.8, 43.03], [3.85, 3.64, 42.39], [2.38, 2.78, 42.33], [0.56, 4.76, 40.7], [4.33, 3.92, 40.74], [4.5, 2.5, 39.98], [3.03, 1.64, 39.96], [1.23, 3.63, 38.42], [4.98, 2.78, 38.43], [3.83, 3.63, 37.64], [2.37, 2.78, 37.63], [0.58, 4.77, 36.09], [4.33, 3.92, 36.09], [4.49, 2.49, 35.31], [3.02, 1.64, 35.3], [1.23, 3.63, 33.75], [4.98, 2.78, 33.76], [3.83, 3.63, 32.97], [2.37, 2.78, 32.97], [0.58, 4.79, 31.42], [4.33, 3.92, 31.43], [3.19, 4.75, 30.67], [1.71, 3.93, 30.66], [1.18, 3.64, 29.08], [4.95, 2.79, 29.08], [3.73, 3.59, 28.34], [2.34, 2.72, 28.52]], "relaxed_positions_A": [[2.77, 1.61, 7.6], [2.39, 8.6, 7.37], [4.97, 1.58, 7.77], [3.52, 3.74, 7.99], [5.06, 3.15, 8.77], [2.58, 7.73, 8.82], [1.56, 2.24, 9.38], [0.1, 0.33, 9.6], [0.46, 4.66, 9.58], [3.61, 6.56, 9.65], [1.08, 7.41, 9.72], [3.09, 0.09, 9.84], [2.66, 4.48, 9.85], [4.16, 2.47, 10.21], [2.62, 1.64, 10.87], [5.2, 6.16, 10.63], [1.11, 0.73, 11.54], [2.55, 7.78, 11.74], [2.18, 3.19, 11.81], [4.11, 5.03, 11.8], [1.48, 5.79, 11.86], [4.78, 7.62, 11.92], [5.18, 3.04, 12.11], [3.69, 0.99, 12.27], [5.2, 0.09, 12.93], [2.61, 4.66, 12.9], [1.49, 8.29, 13.67], [0.05, 6.28, 13.83], [0.4, 1.66, 13.94], [3.73, 3.53, 13.98], [1.12, 4.24, 14.02], [3.0, 6.11, 14.07], [2.66, 1.48, 14.18], [4.1, 8.56, 14.33], [2.61, 7.66, 15.08], [0.0, 3.11, 15.08], [1.12, 6.76, 15.82], [2.56, 4.75, 15.98], [2.21, 0.12, 16.08], [4.1, 1.99, 16.13], [1.49, 2.7, 16.17], [4.82, 4.57, 16.22], [5.16, 9.04, 16.33], [3.73, 7.03, 16.48], [0.0, 6.13, 17.23], [2.61, 1.58, 17.23], [1.49, 5.23, 17.97], [0.05, 3.21, 18.12], [0.4, 7.68, 18.23], [3.73, 0.46, 18.28], [1.12, 1.17, 18.32], [3.0, 3.04, 18.37], [2.66, 7.51, 18.48], [4.1, 5.5, 18.63], [2.61, 4.6, 19.37], [0.0, 0.05, 19.37], [1.12, 3.7, 20.12], [2.56, 1.68, 20.27], [2.21, 6.15, 20.38], [4.1, 8.02, 20.43], [1.49, 8.73, 20.47], [4.82, 1.51, 20.52], [5.16, 5.98, 20.62], [3.73, 3.96, 20.78], [0.0, 3.07, 21.54], [2.61, 7.62, 21.53], [1.48, 2.18, 22.27], [0.03, 0.11, 22.43], [0.41, 4.64, 22.53], [3.76, 6.53, 22.55], [1.16, 7.18, 22.67], [2.99, 9.09, 22.61], [2.65, 4.51, 22.69], [4.07, 2.47, 22.95], [2.6, 1.52, 23.6], [0.01, 6.09, 23.78], [1.16, 0.64, 24.39], [2.55, 7.72, 24.59], [2.13, 3.04, 24.78], [4.04, 4.95, 24.55], [1.54, 5.63, 24.86], [4.79, 7.59, 24.79], [5.07, 2.93, 24.97], [3.75, 0.84, 24.99], [0.1, 9.04, 25.72], [2.7, 4.55, 25.63], [1.58, 8.37, 26.61], [0.19, 1.49, 26.76], [3.71, 3.7, 26.76], [2.47, 1.45, 26.77], [2.38, 1.28, 42.86], [1.09, 0.53, 43.09], [5.14, 1.37, 42.45], [3.67, 0.51, 42.39], [1.85, 2.49, 40.76], [0.41, 1.65, 40.8], [0.58, 0.23, 40.04], [4.32, 8.47, 40.03], [2.52, 1.36, 38.48], [1.06, 0.51, 38.49], [5.13, 1.36, 37.7], [3.66, 0.51, 37.69], [1.87, 2.5, 36.15], [0.4, 1.65, 36.16], [0.56, 0.22, 35.37], [4.31, 8.47, 35.36], [2.52, 1.36, 33.81], [1.06, 0.51, 33.82], [5.13, 1.36, 33.04], [3.66, 0.51, 33.03], [1.86, 2.51, 31.5], [0.41, 1.64, 31.47], [4.48, 2.51, 30.71], [3.02, 1.64, 30.79], [2.51, 1.34, 29.34], [1.07, 0.49, 29.1], [5.08, 1.35, 28.39], [3.65, 0.55, 28.46], [3.68, 8.1, 42.86], [2.4, 7.35, 43.09], [1.23, 8.19, 42.45], [4.97, 7.33, 42.39], [3.16, 0.22, 40.76], [1.71, 8.47, 40.8], [1.88, 7.05, 40.04], [0.41, 6.19, 40.03], [3.82, 8.18, 38.48], [2.36, 7.33, 38.49], [1.22, 8.18, 37.7], [4.97, 7.33, 37.69], [3.17, 0.23, 36.15], [1.71, 8.47, 36.16], [1.87, 7.04, 35.37], [0.4, 6.19, 35.36], [3.82, 8.18, 33.81], [2.36, 7.33, 33.82], [1.22, 8.18, 33.04], [4.97, 7.33, 33.03], [3.18, 0.21, 31.51], [1.7, 8.47, 31.48], [0.55, 0.21, 30.68], [4.31, 8.46, 30.69], [3.84, 8.16, 29.08], [2.35, 7.32, 29.1], [1.16, 8.09, 28.25], [4.97, 7.36, 28.34], [4.99, 5.83, 42.86], [3.7, 5.08, 43.09], [2.53, 5.92, 42.45], [1.06, 5.06, 42.39], [4.46, 7.03, 40.76], [3.02, 6.2, 40.8], [3.18, 4.78, 40.04], [1.71, 3.92, 40.03], [5.13, 5.91, 38.48], [3.66, 5.06, 38.49], [2.52, 5.91, 37.7], [1.06, 5.06, 37.69], [4.47, 7.04, 36.15], [3.01, 6.19, 36.16], [3.17, 4.77, 35.37], [1.71, 3.92, 35.36], [5.13, 5.91, 33.81], [3.66, 5.06, 33.82], [2.52, 5.91, 33.04], [1.06, 5.06, 33.03], [4.48, 7.04, 31.46], [3.0, 6.19, 31.48], [1.84, 7.06, 30.7], [0.4, 6.2, 30.67], [5.13, 5.93, 29.0], [3.66, 5.06, 29.13], [2.39, 5.83, 28.68], [1.12, 5.05, 28.35], [1.08, 3.55, 42.86], [5.0, 2.8, 43.09], [3.84, 3.64, 42.45], [2.36, 2.78, 42.39], [0.55, 4.76, 40.76], [4.32, 3.92, 40.8], [4.49, 2.51, 40.04], [3.01, 1.65, 40.03], [1.22, 3.63, 38.48], [4.97, 2.78, 38.49], [3.82, 3.63, 37.7], [2.36, 2.78, 37.69], [0.56, 4.77, 36.15], [4.32, 3.92, 36.16], [4.47, 2.5, 35.37], [3.01, 1.65, 35.36], [1.22, 3.63, 33.81], [4.97, 2.78, 33.82], [3.82, 3.63, 33.04], [2.36, 2.78, 33.03], [0.57, 4.79, 31.47], [4.32, 3.92, 31.49], [3.17, 4.76, 30.73], [1.7, 3.93, 30.72], [1.17, 3.64, 29.13], [4.94, 2.8, 29.13], [3.72, 3.61, 28.39], [2.34, 2.73, 28.57]], "largest_force_eV_per_A": 0.029}, "notes_on_the_results": {"warnings": ["GdAlO₃'s bare levels, and so the dipole, are those of its partly filled plane, and may be far from a real surface's. So may the line-up, where the crystals hardly bond."]}, "run_times": ["structure search with the learned potential PET-MAD and D3 (202 atoms): 543 s on 16 vCPUs (Intel Xeon).", "r²SCAN+rVV10 potentials and edges of a bulk crystal in our DFT code (20 atoms): 5 s on 16 vCPUs (AMD EPYC).", "HSE06 band edges of a bulk crystal in our DFT code (20 atoms): 28 s on 16 vCPUs (AMD EPYC).", "r²SCAN+rVV10 potentials and edges of a bulk crystal in our DFT code (4 atoms): 3 s on 16 vCPUs (AMD EPYC).", "HSE06 band edges of a bulk crystal in our DFT code (4 atoms): 4 s on 16 vCPUs (AMD EPYC).", "r²SCAN+rVV10 relaxation of a slab in our DFT code, 4 runs (90 to 202 atoms): 236 to 2,048 s each on 16 vCPUs (AMD EPYC).", "r²SCAN+rVV10 single point of a slab in our DFT code, 4 runs (90 to 202 atoms): 157 to 957 s each on 16 vCPUs (AMD EPYC).", "r²SCAN+rVV10 relaxation of a slab in our DFT code (112 atoms): 53 s on 16 vCPUs (AMD EPYC).", "r²SCAN+rVV10 single point of a slab in our DFT code (112 atoms): 54 s on 16 vCPUs (AMD EPYC)."]}